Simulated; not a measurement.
{"formula": "Ba4GdSbO8", "space_group": "Cmmm", "property": "band gap", "method": {"name": "HSE06, without phonons or spin–orbit coupling, but for the values that name the coupling", "program": "dft", "known_error": "In our tests on crystals other than halides to which it gave 4 to 6 eV, HSE06 missed 14 measured band gaps by 0.4 eV on average, nearly always too narrow, and 28 edges of absorption by as much, either way."}, "notes": ["The least direct gap is taken within one spin.", "That is with the moments along c, and is only an estimate, since a magnet's band edges may be other states in the two methods.", "Coordinates of k are in the reciprocal axes of the conventional cell.", "The remaining notes are on the crystal's structure and ground state.", "r²SCAN can choose the wrong magnetic order, or give one to a crystal that really has none."], "caution": "The crystal's structure or ground state is in some doubt; see the notes after the results.", "values": {"band_gap_eV": 4.48, "gap_type": "indirect", "valence_top_at": "zone-boundary point k = (0, 0, 0.5)", "conduction_bottom_at": "zone-boundary point k = (0, 1, 0)", "least_direct_gap_eV": 4.7, "least_direct_gap_at": "zone-boundary point k = (0, 1, 0)", "band_gap_with_spin_orbit_eV": 4.47}, "structure": {"cell": {"a": 5.972, "b": 13.518, "c": 6.008}, "sites": [["Ba", "4i", 0, 0.3533, 0], ["Ba", "4j", 0, 0.1486, 0.5], ["Gd", "2a", 0, 0, 0], ["Sb", "2c", 0.5, 0, 0.5], ["O", "4i", 0, 0.1681, 0], ["O", "4j", 0, 0.3493, 0.5], ["O", "8o", 0.2633, 0, 0.2693]], "relaxed_in": "r²SCAN", "starting_structure": "a guess, made by putting other elements into another crystal's structure, and relaxing or resizing it with learned potentials"}, "ground_state": {"method": "r²SCAN", "program": "dft", "energy_above_hull_meV_per_atom": 0, "band_gap_eV": 3.34, "band_gap_with_spin_orbit_eV": 3.32, "magnetic_order": "ferromagnetic", "kind_of_order_is_decided_in_this_method": false}, "notes_on_the_results": {"notes": ["Both edges belong to the majority spin.", "The gap with spin–orbit coupling is HSE06's, less the 0.01 eV that the coupling takes from the gap in r²SCAN on this structure.", "The remaining notes are on the crystal's structure and ground state.", "The magnetic order is undecided, since the lowest states are too close to rank with confidence.", "The gap depends on the order: in r²SCAN and on the same k-points, another state, with opposed spins and no net moment, has a gap that is 0.05 eV wider."]}, "run_times": {"this_property": ["HSE06 single point with band energies (14 atoms, 36 k-points, bands at 3 k-points, spin-polarised): 43 s on 16 vCPUs (Intel Xeon)."]}}